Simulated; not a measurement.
{"material": "P6₃/mcm Ti₅Si₃(0001) on Pmn2₁ Ag₃PS₄(010)", "family": "metals on semiconductors and insulators", "design": {"substrate": "Ag3PS4", "film": "Ti5Si3", "fit": 1}, "method": "One abrupt interface between two stoichiometric slabs in vacuum, at 0 K, with the film strained to the substrate. Indices are on the axes of each space group's standard setting. Each crystal was relaxed beforehand in r²SCAN+rVV10 in VASP. The learned potential PET-MAD ranked its faces and endings, and with D3 chose the arrangement, and but for magnetic metals and some other magnets set the film's thinning and inner displacements and each slab's far face, which DFT holds as they are. r²SCAN+rVV10 in our DFT code (PAW, 480 eV, dipole correction) relaxed up to 6 Å on each side of the interface, and the same atoms of each slab alone, for up to three pairs of endings. The values are those of the pair with the highest work of separation less the cost of its two cuts, which is the potential's less what the bare slabs gain in DFT. Band edges are those of the unstrained bulk crystals in HSE06, plus any spin–orbit shift from r²SCAN in VASP, lined up by the atoms' potentials in each slab's middle, and followed to the interface along any field there.", "check_against_measurements": {"summary": "The barriers were compared with published measurements on 249 pairs, whatever face was measured and with a pair's two barriers related by its measured gap, and were 0.45 eV off for electrons and 0.53 for holes (root mean square), with the largest misses on wide gaps. Their differences between two substrates under one metal beat predicting none, though for electrons only narrowly without the gaps of over 5 eV, but those between two metals on one substrate didn't: they were 0.44 eV off against 0.38, though 70% of those measured at 0.2 eV or more had the right sign. The works were compared with those of 62 pairs, mostly from liquid drops on ceramics or glass and then raised by 28% (the median by which the solid metals' calculated surface energies exceed their liquids' measured surface tensions), and were 0.76 J/m² too high on average, most of all on nitrides, SiC and diamond, and their differences were worse than predicting none (1.04 against 0.54 J/m²). The dipole is unchecked. Where two metals' barriers were calculated to differ by 0.65 eV or more, the measured difference was typically a third of that, so a ranking of metals is the calculation's, and may not hold in real contacts. The 25 electron barriers that were calculated at 0.6 eV or less, with 1.5 eV or more for holes, were 0.5 eV too low on average. About a fifth of the library was added after this comparison: most of its magnets, ordered alloys and semimetals, every crystal of over 24 atoms, and those with Pr, Nd or a noble gas. Eleven electron barriers with those metals, seven of them Cr's, were then 0.77 eV off, or 0.43 without Cr on BN, which was 2.2 eV too low. Three more were stopped unfinished.", "properties": {"electron barrier": {"bar": "missed, with an error in a change of substrate of 0.63 eV, against a bar of 0.40 and 1.31 for predicting no change", "least_change_taken_as_resolved": "0.65 eV"}, "hole barrier": {"bar": "missed, with an error in a change of substrate of 0.80 eV, against a bar of 0.40 and 1.71 for predicting no change", "least_change_taken_as_resolved": "0.8 eV"}}, "failed": {"a barrier's change between two metals on one substrate": "an error of 0.44 eV, against a bar of 0.40 and 0.38 for predicting no change", "work of separation": "an error in a change of 1.04 J/m², against a bar of 0.45 and 0.54 for predicting no change"}}, "known_limit": "Against measurements of liquid metals on crystals with a gap, this method's works of separation did worse than predicting no change. They are those of ideal, clean faces, and can be many times the measured ones, above all on diamond, SiC and nitrides.", "warnings": ["Nothing tests how far the two crystals would react in time, or whether this interface could be grown. Other faces, endings or oxygen contents can give very different values."], "caution": "Some of these results are doubtful; see the notes after them.", "substrate": {"formula": "Ag3PS4", "space_group": "Pmn2_1", "lattice_lengths_A": [7.557, 6.855, 6.489], "face": "(010)", "cells_in_the_ending": 1, "outer_planes_before_relaxing": "S₂, Ag₂ at 0.3 Å, PS at 1.0 Å, Ag at 1.4 Å", "on_the_relaxed_bare_face": "each element's outermost atom lies at a depth of 0.0 Å for S, 1.0 Å for Ag and 1.0 Å for P", "hse06_gap_eV": 2.3, "r2scan_rvv10_gap_without_spin_orbit_coupling_eV": 1.55, "spin_orbit_coupling_included": true, "bare_ionisation_energy_eV": 6.17, "bare_electron_affinity_eV": 3.88}, "film": {"formula": "Ti5Si3", "space_group": "P6_3/mcm", "lattice_lengths_A": [7.44, 7.44, 5.104], "face": "(0001)", "cells_in_the_ending": 1, "outer_planes_before_relaxing": "Ti₂, Ti₃Si₃ at 1.3 Å, Ti₂ at 2.6 Å", "on_the_relaxed_bare_face": "each element's outermost atom lies at a depth of 0.0 Å for Ti and 1.1 Å for Si", "note": "The lattice lengths are the unstrained crystal's, and the bare levels the strained film's.", "bare_work_function_eV": 2.96}, "fit": "2 cells of Ti₅Si₃(0001) on 2 of Ag₃PS₄(010), with [11-20] along [100], in 98.1 Å² and 208 atoms; the film is strained by +1.6% and +0.7% in the plane and −0.4% along its normal", "values": {"electron_barrier_eV": 0.99, "hole_barrier_eV": 1.3, "work_of_separation_J_per_m2": 2.7, "shortest_distance_across_A": 2.32, "interface_dipole_eV": -1.91}, "standard_errors": {}, "definitions": {"electron_barrier_eV": "The substrate's conduction edge less the Fermi level.", "hole_barrier_eV": "The Fermi level less the substrate's valence edge.", "work_of_separation_J_per_m2": "The energy to part the interface into two relaxed slabs, with the film still strained.", "shortest_distance_across_A": "The shortest distance between an atom of the substrate and one of the film.", "interface_dipole_eV": "How far joining raises the film's levels against the substrate's, from where a common vacuum level puts them."}, "search": ["the learned potential PET-MAD, with D3's dispersion, relaxed 32 placings of 3 pairs of endings, and has a work of separation of 2.87 J/m² for this one", "Ag₃PS₄ ends, before relaxing and in one cell of its face, in S₂, Ag₂ at 0.3 Å, PS at 1.0 Å, Ag at 1.4 Å", "Ti₅Si₃ ends, before relaxing and in one cell of its face, in Ti₂, Ti₃Si₃ at 1.3 Å, Ti₂ at 2.6 Å"], "other_endings": ["in the same DFT with Ti₅Si₃ ending in Ti, Ti₃Si₃ at 1.3 Å, Ti₂ at 2.6 Å (the cut goes through a plane of Ti₂, and leaves it partly filled, with Ti), which ranks 0.44 J/m² behind: electron barrier 0.77 eV, hole barrier 1.52 eV, dipole −1.35 eV and work of separation 2.28 J/m², with a bare work function of 3.30 eV for Ti₅Si₃ and Ti–S nearest across (its joined cell's furthest atom, of Ag, moved 1.81 Å; less sure, for a rearranged joined cell and the start of a reaction or of mixing)", "in the same DFT with Ti₅Si₃ ending in Ti₃Si₃, Ti₂ at 1.3 Å, Ti₃Si₃ at 2.6 Å, which ranks 0.94 J/m² behind: electron barrier 1.19 eV, hole barrier 1.10 eV, dipole −0.65 eV and work of separation 1.75 J/m², with a bare work function of 4.42 eV for Ti₅Si₃ and Ti–S nearest across (its joined cell's furthest atom, of Ag, moved 1.50 Å; less sure, for a rearranged joined cell and the start of a reaction or of mixing)"], "bonding": "shortest distance across 2.32 Å (Ti–S, the film's atom first); contacts within 1.17 times their covalent radii and 0.7 Å of both atoms' shortest: Ti–S 15.3 per nm² at 2.32–2.61 Å, Si–S 1.0 per nm² at 2.51 Å, Si–Ag 4.1 per nm² at 2.52–2.76 Å, Ti–P 1.0 per nm² at 2.55 Å, Ti–Ag 14.3 per nm² at 2.72–3.09 Å", "structure": {"cell_A": [[0.0, 7.557, 0.0], [-12.977, 0.0, 0.0], [0.0, 0.0, 51.2]], "symbols": "S S Ag Ag P S Ag S S Ag S P Ag Ag S S S S Ag Ag P S Ag S S Ag S P Ag Ag S S S S Ag Ag P S Ag S S Ag S P Ag Ag S S S S Ag Ag P S Ag S S Ag S P Ag Ag S S S S Ag Ag P S Ag S S Ag S P Ag Ag S S S S Ag Ag P S Ag S S Ag S P Ag Ag S S S S Ag Ag P S Ag S S Ag S P Ag Ag S S S S Ag Ag P S Ag S S Ag S P Ag Ag S S Ti Ti Ti Si Si Si Ti Ti Ti Ti Ti Si Si Si Ti Ti Ti Ti Ti Si Si Si Ti Ti Ti Ti Ti Si Si Si Ti Ti Ti Ti Ti Si Si Si Ti Ti Ti Ti Ti Si Si Si Ti Ti Ti Ti Ti Si Si Si Ti Ti Ti Ti Ti Si Si Si Ti Ti Ti Ti Ti Si Si Si Ti Ti Ti Ti Ti Si Si Si Ti Ti", "substrate_atoms": 128, "positions_from_the_learned_potential_A": [[-0.43, 2.12, 6.63], [-0.43, 5.45, 6.64], [-2.63, 1.74, 7.61], [-2.64, 5.8, 7.62], [-6.31, 3.78, 7.67], [-4.26, 3.77, 7.67], [-0.17, 0.01, 8.09], [-4.0, 7.56, 8.68], [-0.71, 3.78, 9.57], [-3.37, 3.78, 10.07], [-1.02, 7.55, 10.5], [-3.07, 7.56, 10.53], [-6.16, 2.18, 11.18], [-6.16, 5.37, 11.18], [-3.71, 1.68, 11.54], [-3.71, 5.88, 11.54], [-0.47, 2.1, 13.66], [-0.47, 5.45, 13.66], [-2.91, 1.69, 13.98], [-2.91, 5.87, 13.98], [-6.32, 3.78, 14.69], [-4.28, 3.78, 14.71], [-0.02, 0.0, 15.02], [-3.94, 0.0, 15.5], [-0.7, 3.78, 16.55], [-3.27, 3.78, 17.03], [-1.04, 0.0, 17.35], [-3.08, 0.0, 17.37], [-6.15, 2.09, 18.07], [-6.15, 5.47, 18.07], [-3.71, 1.68, 18.39], [-3.71, 5.88, 18.39], [-0.47, 2.1, 20.52], [-0.47, 5.45, 20.52], [-2.91, 1.69, 20.84], [-2.91, 5.87, 20.84], [-6.32, 3.78, 21.54], [-4.28, 3.78, 21.56], [-0.02, 0.0, 21.88], [-3.94, 0.0, 22.36], [-0.7, 3.78, 23.41], [-3.27, 3.78, 23.88], [-1.04, 0.0, 24.2], [-3.08, 0.0, 24.22], [-6.15, 2.09, 24.93], [-6.15, 5.47, 24.93], [-3.71, 1.68, 25.25], [-3.71, 5.88, 25.25], [-0.47, 2.1, 27.37], [-0.47, 5.45, 27.37], [-3.02, 1.47, 27.66], [-3.03, 6.09, 27.67], [-6.23, 3.78, 28.38], [-4.2, 3.79, 28.25], [-12.79, 7.55, 29.06], [-3.47, 0.02, 29.67], [-0.9, 3.66, 30.22], [-3.43, 3.09, 30.52], [-1.03, 1.11, 32.22], [-1.63, 7.21, 30.69], [-7.4, 1.9, 32.16], [-6.72, 6.53, 32.39], [-4.6, 1.51, 32.36], [-3.65, 5.07, 32.29], [-6.92, 2.12, 6.63], [-6.92, 5.45, 6.64], [-9.12, 1.74, 7.61], [-9.13, 5.8, 7.62], [-12.8, 3.78, 7.67], [-10.75, 3.77, 7.67], [-6.66, 0.01, 8.09], [-10.49, 7.56, 8.68], [-7.2, 3.78, 9.57], [-9.86, 3.78, 10.07], [-7.51, 7.55, 10.5], [-9.56, 7.56, 10.53], [-12.65, 2.18, 11.18], [-12.65, 5.37, 11.18], [-10.2, 1.68, 11.54], [-10.2, 5.88, 11.54], [-6.96, 2.1, 13.66], [-6.96, 5.45, 13.66], [-9.4, 1.69, 13.98], [-9.4, 5.87, 13.98], [-12.81, 3.78, 14.69], [-10.77, 3.78, 14.71], [-6.51, 0.0, 15.02], [-10.43, 0.0, 15.5], [-7.19, 3.78, 16.55], [-9.75, 3.78, 17.03], [-7.53, 0.0, 17.35], [-9.57, 0.0, 17.37], [-12.64, 2.09, 18.07], [-12.64, 5.47, 18.07], [-10.2, 1.68, 18.39], [-10.2, 5.88, 18.39], [-6.96, 2.1, 20.52], [-6.96, 5.45, 20.52], [-9.4, 1.69, 20.84], [-9.4, 5.87, 20.84], [-12.81, 3.78, 21.54], [-10.77, 3.78, 21.56], [-6.51, 0.0, 21.88], [-10.43, 0.0, 22.36], [-7.19, 3.78, 23.41], [-9.75, 3.78, 23.88], [-7.53, 0.0, 24.2], [-9.57, 0.0, 24.22], [-12.64, 2.09, 24.93], [-12.64, 5.47, 24.93], [-10.2, 1.68, 25.25], [-10.2, 5.88, 25.25], [-6.96, 2.1, 27.37], [-6.96, 5.45, 27.37], [-9.39, 2.13, 27.58], [-9.45, 5.52, 27.63], [-12.93, 3.78, 28.41], [-10.88, 3.73, 28.78], [-5.61, 7.53, 27.98], [-10.31, 0.11, 28.77], [-6.83, 3.93, 30.49], [-9.19, 4.7, 30.43], [-7.27, 0.18, 30.23], [-9.25, 7.21, 30.47], [-12.34, 2.98, 32.23], [-0.96, 5.3, 32.3], [-10.08, 1.23, 32.14], [-11.13, 5.34, 32.38], [-2.58, 4.57, 44.45], [-1.0, 1.79, 44.46], [-5.91, 0.79, 44.45], [-4.97, 5.96, 44.55], [-1.0, 6.58, 44.57], [-3.52, 2.18, 44.55], [-3.16, 7.43, 43.51], [-5.33, 3.65, 43.51], [-5.89, 6.5, 42.05], [-1.0, 5.55, 42.05], [-2.6, 2.73, 42.05], [-3.56, 5.15, 42.09], [-7.49, 4.46, 42.09], [-4.93, 1.37, 42.09], [-5.32, 3.65, 40.83], [-3.17, 7.43, 40.83], [-2.61, 4.58, 39.55], [-1.01, 1.76, 39.55], [-5.87, 0.82, 39.55], [-4.94, 5.94, 39.55], [-1.0, 6.61, 39.55], [-3.55, 2.17, 39.55], [-3.17, 7.44, 38.27], [-5.31, 3.65, 38.29], [-5.88, 6.51, 37.04], [-0.99, 5.54, 37.04], [-2.6, 2.74, 37.05], [-3.56, 5.16, 37.01], [-7.48, 4.46, 37.08], [-4.93, 1.38, 36.99], [-5.32, 3.68, 35.68], [-3.19, 7.45, 35.65], [-2.68, 4.59, 34.54], [-1.02, 1.81, 34.57], [-5.84, 0.85, 34.49], [-5.0, 5.97, 34.56], [-1.01, 6.6, 34.64], [-3.54, 2.2, 34.53], [-2.98, 7.34, 32.93], [-5.42, 3.71, 33.02], [-9.07, 0.79, 44.45], [-7.49, 5.57, 44.46], [-12.4, 4.57, 44.45], [-11.46, 2.19, 44.55], [-7.49, 2.8, 44.57], [-10.01, 5.96, 44.55], [-9.65, 3.65, 43.51], [-11.82, 7.43, 43.51], [-12.38, 2.73, 42.05], [-7.49, 1.77, 42.05], [-9.09, 6.5, 42.05], [-10.05, 1.37, 42.09], [-1.0, 0.68, 42.09], [-11.42, 5.15, 42.09], [-11.81, 7.43, 40.83], [-9.66, 3.65, 40.83], [-9.09, 0.8, 39.55], [-7.49, 5.53, 39.55], [-12.36, 4.6, 39.55], [-11.43, 2.17, 39.55], [-7.49, 2.83, 39.55], [-10.03, 5.95, 39.55], [-9.66, 3.65, 38.28], [-11.8, 7.45, 38.27], [-12.36, 2.73, 37.03], [-7.48, 1.77, 36.98], [-9.07, 6.51, 37.08], [-10.03, 1.37, 36.98], [-1.01, 0.68, 37.0], [-11.41, 5.16, 37.04], [-11.8, 7.45, 35.67], [-9.64, 3.68, 35.69], [-9.12, 0.83, 34.44], [-7.51, 5.55, 34.73], [-12.29, 4.65, 34.58], [-11.42, 2.21, 34.6], [-7.47, 2.9, 34.51], [-9.97, 5.99, 34.57], [-9.6, 3.65, 33.14], [-11.95, 7.49, 33.07]], "relaxed_positions_A": [[-0.43, 2.12, 6.63], [-0.43, 5.45, 6.64], [-2.63, 1.74, 7.61], [-2.64, 5.8, 7.62], [-6.31, 3.78, 7.67], [-4.26, 3.77, 7.67], [-0.17, 0.01, 8.09], [-4.0, 7.56, 8.68], [-0.71, 3.78, 9.57], [-3.37, 3.78, 10.07], [-1.02, 7.55, 10.5], [-3.07, 7.56, 10.53], [-6.16, 2.18, 11.18], [-6.16, 5.37, 11.18], [-3.71, 1.68, 11.54], [-3.71, 5.88, 11.54], [-0.47, 2.1, 13.66], [-0.47, 5.45, 13.66], [-2.91, 1.69, 13.98], [-2.91, 5.87, 13.98], [-6.32, 3.78, 14.69], [-4.28, 3.78, 14.71], [-0.02, 0.0, 15.02], [-3.94, 0.0, 15.5], [-0.7, 3.78, 16.55], [-3.27, 3.78, 17.03], [-1.04, 0.0, 17.35], [-3.08, 0.0, 17.37], [-6.15, 2.09, 18.07], [-6.15, 5.47, 18.07], [-3.71, 1.68, 18.39], [-3.71, 5.88, 18.39], [-0.47, 2.1, 20.52], [-0.47, 5.45, 20.52], [-2.91, 1.69, 20.84], [-2.91, 5.87, 20.84], [-6.32, 3.78, 21.54], [-4.28, 3.78, 21.56], [-0.02, 0.0, 21.88], [-3.94, 0.0, 22.36], [-0.7, 3.78, 23.41], [-3.27, 3.78, 23.88], [-1.04, 0.0, 24.2], [-3.08, 0.0, 24.22], [-6.15, 2.09, 24.93], [-6.15, 5.47, 24.93], [-3.71, 1.68, 25.25], [-3.71, 5.88, 25.25], [-0.47, 2.1, 27.37], [-0.47, 5.45, 27.37], [-2.96, 1.47, 27.67], [-2.96, 6.04, 27.65], [-6.22, 3.78, 28.39], [-4.2, 3.78, 28.26], [-12.95, 7.52, 29.09], [-3.66, -0.05, 29.51], [-0.86, 3.65, 30.24], [-3.37, 2.99, 30.54], [-0.91, 1.04, 32.36], [-1.86, 7.31, 30.68], [-7.4, 1.92, 32.19], [-6.59, 6.55, 32.42], [-4.62, 1.44, 32.32], [-3.62, 5.06, 32.28], [-6.92, 2.12, 6.63], [-6.92, 5.45, 6.64], [-9.12, 1.74, 7.61], [-9.13, 5.8, 7.62], [-12.8, 3.78, 7.67], [-10.75, 3.77, 7.67], [-6.66, 0.01, 8.09], [-10.49, 7.56, 8.68], [-7.2, 3.78, 9.57], [-9.86, 3.78, 10.07], [-7.51, 7.55, 10.5], [-9.56, 7.56, 10.53], [-12.65, 2.18, 11.18], [-12.65, 5.37, 11.18], [-10.2, 1.68, 11.54], [-10.2, 5.88, 11.54], [-6.96, 2.1, 13.66], [-6.96, 5.45, 13.66], [-9.4, 1.69, 13.98], [-9.4, 5.87, 13.98], [-12.81, 3.78, 14.69], [-10.77, 3.78, 14.71], [-6.51, 0.0, 15.02], [-10.43, 0.0, 15.5], [-7.19, 3.78, 16.55], [-9.75, 3.78, 17.03], [-7.53, 0.0, 17.35], [-9.57, 0.0, 17.37], [-12.64, 2.09, 18.07], [-12.64, 5.47, 18.07], [-10.2, 1.68, 18.39], [-10.2, 5.88, 18.39], [-6.96, 2.1, 20.52], [-6.96, 5.45, 20.52], [-9.4, 1.69, 20.84], [-9.4, 5.87, 20.84], [-12.81, 3.78, 21.54], [-10.77, 3.78, 21.56], [-6.51, 0.0, 21.88], [-10.43, 0.0, 22.36], [-7.19, 3.78, 23.41], [-9.75, 3.78, 23.88], [-7.53, 0.0, 24.2], [-9.57, 0.0, 24.22], [-12.64, 2.09, 24.93], [-12.64, 5.47, 24.93], [-10.2, 1.68, 25.25], [-10.2, 5.88, 25.25], [-6.96, 2.1, 27.37], [-6.96, 5.45, 27.37], [-9.4, 2.04, 27.63], [-9.45, 5.67, 27.66], [-12.91, 3.78, 28.42], [-10.85, 3.77, 28.72], [-5.77, 7.54, 28.08], [-10.43, 0.13, 28.89], [-6.82, 3.95, 30.45], [-9.2, 4.65, 30.49], [-7.35, 0.2, 30.28], [-9.3, 7.19, 30.56], [-12.37, 2.98, 32.32], [-0.93, 5.38, 32.3], [-10.1, 1.2, 32.2], [-11.13, 5.3, 32.43], [-2.55, 4.56, 44.52], [-0.98, 1.79, 44.53], [-5.88, 0.79, 44.52], [-4.94, 5.96, 44.62], [-0.98, 6.57, 44.64], [-3.5, 2.18, 44.62], [-3.14, 7.43, 43.59], [-5.3, 3.65, 43.58], [-5.86, 6.5, 42.12], [-0.98, 5.54, 42.12], [-2.58, 2.72, 42.12], [-3.54, 5.14, 42.16], [-7.47, 4.45, 42.16], [-4.9, 1.36, 42.16], [-5.3, 3.65, 40.9], [-3.14, 7.42, 40.9], [-2.58, 4.57, 39.62], [-0.98, 1.75, 39.62], [-5.84, 0.81, 39.62], [-4.92, 5.94, 39.62], [-0.98, 6.61, 39.62], [-3.52, 2.16, 39.62], [-3.14, 7.43, 38.34], [-5.29, 3.64, 38.34], [-5.87, 6.5, 37.1], [-0.98, 5.54, 37.12], [-2.57, 2.72, 37.1], [-3.55, 5.15, 37.05], [-7.46, 4.46, 37.16], [-4.9, 1.37, 37.05], [-5.31, 3.66, 35.73], [-3.17, 7.44, 35.71], [-2.67, 4.59, 34.56], [-1.0, 1.76, 34.6], [-5.81, 0.84, 34.55], [-4.97, 5.96, 34.58], [-0.99, 6.59, 34.72], [-3.49, 2.19, 34.57], [-2.96, 7.36, 32.97], [-5.29, 3.65, 33.04], [-9.04, 0.78, 44.52], [-7.46, 5.57, 44.53], [-12.37, 4.57, 44.52], [-11.43, 2.18, 44.62], [-7.47, 2.79, 44.64], [-9.98, 5.96, 44.62], [-9.62, 3.65, 43.59], [-11.79, 7.43, 43.58], [-12.35, 2.72, 42.12], [-7.46, 1.76, 42.12], [-9.07, 6.5, 42.12], [-10.03, 1.36, 42.16], [-0.98, 0.67, 42.16], [-11.39, 5.14, 42.16], [-11.79, 7.43, 40.9], [-9.63, 3.65, 40.9], [-9.07, 0.79, 39.62], [-7.47, 5.53, 39.62], [-12.33, 4.59, 39.62], [-11.41, 2.16, 39.62], [-7.47, 2.83, 39.62], [-10.01, 5.94, 39.62], [-9.64, 3.64, 38.35], [-11.79, 7.44, 38.35], [-12.34, 2.72, 37.13], [-7.46, 1.79, 37.04], [-9.04, 6.51, 37.12], [-10.02, 1.37, 37.03], [-0.99, 0.66, 37.05], [-11.39, 5.14, 37.11], [-11.77, 7.41, 35.77], [-9.61, 3.69, 35.76], [-9.1, 0.81, 34.52], [-7.5, 5.52, 34.78], [-12.3, 4.61, 34.66], [-11.4, 2.17, 34.72], [-7.46, 2.9, 34.51], [-9.96, 5.98, 34.54], [-9.68, 3.57, 33.2], [-11.92, 7.43, 33.16]], "largest_force_eV_per_A": 0.042}, "notes_on_the_results": {"warnings": ["The joined cell has rearranged, moving an atom of S in Ag₃PS₄ by 1.7 Å, and another search could end elsewhere.", "The crystals have begun to react or mix, and the values include that. These atoms have lost at least half of their shortest bonds to their own crystal, and are bonded to the other: 1 P of Ag₃PS₄ (from S to Ti) and 3 S of Ag₃PS₄ (from P to Ti)."]}, "run_times": ["structure search with the learned potential PET-MAD and D3 (208 atoms): 764 s on 16 vCPUs (AMD EPYC).", "r²SCAN+rVV10 potentials and edges of a bulk crystal in our DFT code (16 atoms): 18 s on 16 vCPUs (Intel Xeon).", "HSE06 band edges of a bulk crystal in our DFT code (16 atoms): 8 s on 16 vCPUs (AMD EPYC).", "r²SCAN+rVV10 relaxation of a slab in our DFT code, 7 runs (80 to 208 atoms): 120 to 2,206 s each on 16 vCPUs (Intel Xeon).", "r²SCAN+rVV10 single point of a slab in our DFT code, 3 runs (208 atoms): 306 to 628 s each on 60 vCPUs (AMD EPYC, Intel Xeon).", "r²SCAN+rVV10 single point of a slab in our DFT code, 4 runs (80 to 128 atoms): 93 to 528 s each on 16 vCPUs (Intel Xeon)."]}